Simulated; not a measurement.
{"series": "Pd at the Σ5 (001) twist boundary of fcc metals", "what_changes": "the host", "about": "These values are gathered from the members' own records, and the series may have further members that aren't given here. A pair of members is compared in the methods that have both. The methods disagree on it if two put it in opposite orders, each by more than any stated margin, and it's otherwise too close to tell if one is within that margin. Signs are counted likewise. A percentage is null where the mean size is within the margin. Agreement between methods doesn't show that they're right.", "quantities": [{"quantity": "segregation energy, in eV: the guest's lowest form at the boundary less its lowest in the bulk, so negative where it's bound", "methods_and_checks": ["r²SCAN relaxations, from a learned potential's search, with the other methods as single points on those structures, scaled to their own lattices. They're at 0 K, with one guest in a small periodic cell. In our tests on 14 cases in metals, twice the area moved the lowest segregation energy by 0.04 eV on average (6% of the mean size, and at most 0.20 eV), and the change in the work of separation by 0.05 eV on average (5% of the mean size, and at most 0.39 eV). Harder searches on other potentials found a form over 0.05 eV lower, in the bulk or at the boundary, in none of 40 random cases, and on the faces in 1 of 40. This sort missed its lab check, of segregation energies in metals. Differences between guests' enthalpies in one metal were off by 0.43 eV, or 139% of their measured size. The median of three of our higher-energy boundaries stood for a polycrystal. Ours is the lowest site's energy at 0 K, while a measurement is made hot, and averages over many sites."], "members": [{"member": "Cu", "r²SCAN": -0.31, "PBEsol": -0.3, "RPBE": -0.23}, {"member": "Rh", "r²SCAN": -0.38, "PBEsol": -0.36, "RPBE": -0.35}], "agreement": {"margin": 0.05, "all methods": {"on_each_member's_sign": {"agree": 2, "disagree": 0}, "on_each_pair's_order": {"agree": 1, "disagree": 0}}, "PBEsol against r²SCAN": {"on_each_member's_sign": {"agree": 2, "disagree": 0}, "on_each_pair's_order": {"agree": 1, "disagree": 0}, "mean_difference": 0.015, "mean_absolute_difference_as_percent_of_the_mean_size": 4.3, "mean_absolute_difference_in_changes_between_members_as_percent_of_their_mean_size": 14.3}, "RPBE against r²SCAN": {"on_each_member's_sign": {"agree": 2, "disagree": 0}, "on_each_pair's_order": {"agree": 1, "disagree": 0}, "mean_difference": 0.055, "mean_absolute_difference_as_percent_of_the_mean_size": 15.9, "mean_absolute_difference_in_changes_between_members_as_percent_of_their_mean_size": 71.4}}}, {"quantity": "change in the ideal work of separation, in eV for each guest, when the boundary is parted into two free faces, with the guest in its lowest form on or just under either face", "methods_and_checks": ["r²SCAN relaxations, from a learned potential's search, with the other methods as single points on those structures, scaled to their own lattices. They're at 0 K, with one guest in a small periodic cell. In our tests on 14 cases in metals, twice the area moved the lowest segregation energy by 0.04 eV on average (6% of the mean size, and at most 0.20 eV), and the change in the work of separation by 0.05 eV on average (5% of the mean size, and at most 0.39 eV). Harder searches on other potentials found a form over 0.05 eV lower, in the bulk or at the boundary, in none of 40 random cases, and on the faces in 1 of 40. This sort passed its lab check, of the sign of a guest's effect on cohesion in metals. Most of those measurements are loose, and the size of the change is unchecked."], "members": [{"member": "Cu", "r²SCAN": 0.18, "PBEsol": 0.23, "RPBE": 0.16}, {"member": "Rh", "r²SCAN": -0.26, "PBEsol": -0.25, "RPBE": -0.25}], "agreement": {"margin": 0.05, "all methods": {"on_each_member's_sign": {"agree": 2, "disagree": 0}, "on_each_pair's_order": {"agree": 1, "disagree": 0}}, "PBEsol against r²SCAN": {"on_each_member's_sign": {"agree": 2, "disagree": 0}, "on_each_pair's_order": {"agree": 1, "disagree": 0}, "mean_difference": 0.03, "mean_absolute_difference_as_percent_of_the_mean_size": 13.6, "mean_absolute_difference_in_changes_between_members_as_percent_of_their_mean_size": 9.1}, "RPBE against r²SCAN": {"on_each_member's_sign": {"agree": 2, "disagree": 0}, "on_each_pair's_order": {"agree": 1, "disagree": 0}, "mean_difference": -0.005, "mean_absolute_difference_as_percent_of_the_mean_size": 6.8, "mean_absolute_difference_in_changes_between_members_as_percent_of_their_mean_size": 6.8}}}]}